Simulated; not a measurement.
{"series": "Adsorption of BF3 on hydroxylated (0001) faces of semiconductors", "what_changes": "the compound", "about": "These values are gathered from the members' own records, and the series may have further members that aren't given here. A pair of members is compared in the methods that have both. The methods disagree on it if two put it in opposite orders, each by more than any stated margin, and it's otherwise too close to tell if one is within that margin. Signs are counted likewise. A percentage is null where the mean size is within the margin. Agreement between methods doesn't show that they're right.", "quantities": [{"quantity": "adsorption energy, in eV", "methods_and_checks": ["Plane-wave PAW DFT, with one adsorbate in a periodic slab's cell. A learned potential proposed the poses, r²SCAN+rVV10 relaxed the best, and the other functionals took its lowest structure, which they relaxed again on metals and left as it was elsewhere, so another form may be lower in them. Each value is for the lowest structure found in which the adsorbate stays whole, counted from the clean slab and the free adsorbate, and is negative for binding. A member that reacted in every start, or in effect in its lowest structure, is missing. Reactions weren't searched for and no barrier was calculated, so a member with no remark on a lower product may be only metastable too. Members can also differ in their cell, as each one's coverage shows, and unlike surfaces in their slab's thickness and in how fully they're ended."], "members": [{"member": "4H-SiC(0001), with one OH on each top Si atom", "note": "1.0 per nm²; B bonded to the surface's O at 1.63 Å, hydrogen-bonded; its class is unchecked against measurements", "r²SCAN+rVV10": -0.56, "rev-vdW-DF2": -0.4, "RPBE-D3": -0.13, "HSE06-D3": -0.44, "ωB97M-V": -0.47}, {"member": "GaN(0001), with OH on three in four of the top Ga atoms and H₂O on the rest", "note": "1.0 per nm²; B bonded to the surface's O at 1.49 Å, hydrogen-bonded; counted from a metastable form of the clean slab; its class is unchecked against measurements", "r²SCAN+rVV10": -1.48, "rev-vdW-DF2": -1.25, "RPBE-D3": -0.89, "HSE06-D3": -1.41, "ωB97M-V": -1.34}, {"member": "hydroxylated wurtzite ZnO(0001), with 5.6 bridging OH per nm²", "note": "0.9 per nm²; B bonded to the surface's O at 1.43 Å, with 4 Zn–O bonds of the slab opened; its class is unchecked against measurements", "r²SCAN+rVV10": -2.43, "rev-vdW-DF2": -2.13, "RPBE-D3": -2.0, "HSE06-D3": -2.45, "ωB97M-V": -2.36}], "agreement": {"margin": 0.05, "all methods": {"on_each_member's_sign": {"agree": 3, "disagree": 0}, "on_each_pair's_order": {"agree": 3, "disagree": 0}}, "rev-vdW-DF2 against r²SCAN+rVV10": {"on_each_member's_sign": {"agree": 3, "disagree": 0}, "on_each_pair's_order": {"agree": 3, "disagree": 0}, "mean_difference": 0.23, "mean_absolute_difference_as_percent_of_the_mean_size": 15.4, "mean_absolute_difference_in_changes_between_members_as_percent_of_their_mean_size": 7.5}, "RPBE-D3 against r²SCAN+rVV10": {"on_each_member's_sign": {"agree": 3, "disagree": 0}, "on_each_pair's_order": {"agree": 3, "disagree": 0}, "mean_difference": 0.483, "mean_absolute_difference_as_percent_of_the_mean_size": 32.4, "mean_absolute_difference_in_changes_between_members_as_percent_of_their_mean_size": 8.6}, "HSE06-D3 against r²SCAN+rVV10": {"on_each_member's_sign": {"agree": 3, "disagree": 0}, "on_each_pair's_order": {"agree": 3, "disagree": 0}, "mean_difference": 0.0567, "mean_absolute_difference_as_percent_of_the_mean_size": 4.7, "mean_absolute_difference_in_changes_between_members_as_percent_of_their_mean_size": 7.5}, "ωB97M-V against r²SCAN+rVV10": {"on_each_member's_sign": {"agree": 3, "disagree": 0}, "on_each_pair's_order": {"agree": 3, "disagree": 0}, "mean_difference": 0.1, "mean_absolute_difference_as_percent_of_the_mean_size": 6.7, "mean_absolute_difference_in_changes_between_members_as_percent_of_their_mean_size": 3.7}}}]}